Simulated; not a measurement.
{"formula": "Sc5SiS5", "space_group": "C2/m", "property": "plasma frequency and Fermi velocity", "method": {"name": "r²SCAN", "program": "The DFT code and BoltzTraP2 26.3.1", "known_error": "In our tests on 28 metals, its plasma frequencies missed the measured ones by 13% in the median and were mostly too high, most of all in the magnets Fe and FeSn, at 1.7 and 2.6 times the measured."}, "notes": ["BoltzTraP2 interpolated the bands from 741 irreducible k-points. The sums over the Fermi surface are at 300 K, without spin–orbit coupling. The plasma frequency is Drude's, unscreened. All electrons are taken to have one mean free path λ, which isn't calculated. Correlations that make electrons heavier are left out."], "values": {"plasma_frequency_eV": 2.89, "rms_fermi_velocity_1e5_m_per_s": 5.52, "resistivity_times_mean_free_path_1e-16_ohm_m2": 33.1, "lowest_plasma_frequency_eV": 2.65, "highest_plasma_frequency_eV": 3.28, "resistivity_times_mean_free_path_along_best_axis_1e-16_ohm_m2": 26.4, "resistivity_times_mean_free_path_along_worst_axis_1e-16_ohm_m2": 39.2}, "structure": {"cell": {"a": 11.765, "b": 5.243, "c": 7.428, "beta": 108.39}, "sites": [["Sc", "2a", 0, 0, 0], ["Sc", "4i", 0.3349, 0, 0.6634], ["Sc", "4i", 0.3391, 0, 0.1754], ["Si", "2b", 0, 0.5, 0], ["S", "2d", 0, 0.5, 0.5], ["S", "4i", 0.1705, 0, 0.3333], ["S", "4i", 0.172, 0, 0.8406]], "relaxed_in": "r²SCAN", "starting_structure": "a guess, made by putting other elements into a known structure and scaling its cell"}, "ground_state": {"method": "r²SCAN", "program": "dft", "energy_above_hull_meV_per_atom": 31, "magnetic_order": "none"}, "notes_on_the_results": {"notes": ["The plasma frequency is 3.28 eV along b, 2.70 at 17° from the normal to the ab plane and 2.65 at 17° from a, with a root mean square of 2.89.", "The resistivity times λ is 26.4 × 10⁻¹⁶ Ω m² along b, 36.7 at 29° from the normal to the bc plane and 39.2 at 29° from c, with a harmonic mean of 33.1."]}, "run_times": {"this_property": ["r²SCAN single point with band energies, 5 runs (11 atoms, 240 k-points): from 10 s (bands at 112 k-points) to 20 s (bands at 320 k-points) on 16 vCPUs (AMD EPYC), summing to 80 s.", "BoltzTraP2, band interpolation and Boltzmann transport, 3 runs (11 atoms, 3 bands): from 3 s (112 irreducible k-points) to 3 s (741 irreducible k-points) on 4 vCPUs (AMD EPYC), summing to 9 s.", "Together these used 22 vCPU-minutes."]}}